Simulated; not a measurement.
{"material": "Fm-3m Pd(100) on Cmc2₁ Bi₂SiO₅(110)", "family": "metals on semiconductors and insulators", "design": {"substrate": "Bi2SiO5", "film": "Pd", "fit": 1}, "method": "One abrupt interface between two stoichiometric slabs in vacuum, at 0 K, with the film strained to the substrate. Indices are on the axes of each space group's standard setting. Each crystal was relaxed beforehand in r²SCAN+rVV10 in VASP. The learned potential PET-MAD ranked its faces and endings, and with D3 chose the arrangement, and but for magnetic metals and some other magnets set the film's thinning and inner displacements and each slab's far face, which DFT holds as they are. r²SCAN+rVV10 in our DFT code (PAW, 480 eV, dipole correction) relaxed up to 6 Å on each side of the interface, and the same atoms of each slab alone, for up to three pairs of endings. The values are those of the pair with the highest work of separation less the cost of its two cuts, which is the potential's less what the bare slabs gain in DFT. Band edges are those of the unstrained bulk crystals in HSE06, plus any spin–orbit shift from r²SCAN in VASP, lined up by the atoms' potentials in each slab's middle, and followed to the interface along any field there.", "check_against_measurements": {"summary": "The barriers were compared with published measurements on 249 pairs, whatever face was measured and with a pair's two barriers related by its measured gap, and were 0.45 eV off for electrons and 0.53 for holes (root mean square), with the largest misses on wide gaps. Their differences between two substrates under one metal beat predicting none, though for electrons only narrowly without the gaps of over 5 eV, but those between two metals on one substrate didn't: they were 0.44 eV off against 0.38, though 70% of those measured at 0.2 eV or more had the right sign. The works were compared with those of 62 pairs, mostly from liquid drops on ceramics or glass and then raised by 28% (the median by which the solid metals' calculated surface energies exceed their liquids' measured surface tensions), and were 0.76 J/m² too high on average, most of all on nitrides, SiC and diamond, and their differences were worse than predicting none (1.04 against 0.54 J/m²). The dipole is unchecked. Where two metals' barriers were calculated to differ by 0.65 eV or more, the measured difference was typically a third of that, so a ranking of metals is the calculation's, and may not hold in real contacts. The 25 electron barriers that were calculated at 0.6 eV or less, with 1.5 eV or more for holes, were 0.5 eV too low on average. About a fifth of the library was added after this comparison: most of its magnets, ordered alloys and semimetals, every crystal of over 24 atoms, and those with Pr, Nd or a noble gas. Eleven electron barriers with those metals, seven of them Cr's, were then 0.77 eV off, or 0.43 without Cr on BN, which was 2.2 eV too low. Three more were stopped unfinished.", "properties": {"electron barrier": {"bar": "missed, with an error in a change of substrate of 0.63 eV, against a bar of 0.40 and 1.31 for predicting no change", "least_change_taken_as_resolved": "0.65 eV"}, "hole barrier": {"bar": "missed, with an error in a change of substrate of 0.80 eV, against a bar of 0.40 and 1.71 for predicting no change", "least_change_taken_as_resolved": "0.8 eV"}}, "failed": {"a barrier's change between two metals on one substrate": "an error of 0.44 eV, against a bar of 0.40 and 0.38 for predicting no change", "work of separation": "an error in a change of 1.04 J/m², against a bar of 0.45 and 0.54 for predicting no change"}}, "warnings": ["Nothing tests how far the two crystals would react in time, or whether this interface could be grown. Other faces, endings or oxygen contents can give very different values."], "caution": "Some of these results are doubtful; see the notes after them.", "substrate": {"formula": "Bi2SiO5", "space_group": "Cmc2_1", "lattice_lengths_A": [15.134, 5.467, 5.31], "face": "(110)", "cells_in_the_ending": 1, "outer_planes_before_relaxing": "BiO, O₃ at 1.0 Å, Si at 1.4 Å, Bi at 1.7 Å", "on_the_relaxed_bare_face": "each element's outermost atom lies at a depth of 0.0 Å for Bi, 0.5 Å for O and 1.8 Å for Si", "r2scan_rvv10_gap_without_spin_orbit_coupling_eV": 3.26, "spin_orbit_coupling_included": true, "bare_ionisation_energy_eV": 5.94}, "film": {"formula": "Pd", "space_group": "Fm-3m", "lattice_lengths_A": [3.897, 3.897, 3.897], "face": "(100)", "cells_in_the_ending": 1, "outer_planes_before_relaxing": "Pd, Pd at 1.9 Å", "note": "The lattice lengths are the unstrained crystal's, and the bare levels the strained film's.", "bare_work_function_eV": 5.22}, "fit": "6 cells of Pd(100) on 1 of Bi₂SiO₅(110), with [011] along [001], in 42.7 Å² and 100 atoms; the film is strained by −2.7% and −3.6% in the plane and +4.6% along its normal", "values": {"hole_barrier_eV": 1.82, "work_of_separation_J_per_m2": 1.25, "shortest_distance_across_A": 2.16, "interface_dipole_eV": 1.1}, "standard_errors": {}, "definitions": {"hole_barrier_eV": "The Fermi level less the substrate's valence edge.", "work_of_separation_J_per_m2": "The energy to part the interface into two relaxed slabs, with the film still strained.", "shortest_distance_across_A": "The shortest distance between an atom of the substrate and one of the film.", "interface_dipole_eV": "How far joining raises the film's levels against the substrate's, from where a common vacuum level puts them."}, "search": ["the learned potential PET-MAD, with D3's dispersion, relaxed 32 placings, and has a work of separation of 1.31 J/m² for this one", "Bi₂SiO₅ ends, before relaxing and in one cell of its face, in BiO, O₃ at 1.0 Å, Si at 1.4 Å, Bi at 1.7 Å"], "bonding": "shortest distance across 2.16 Å (Pd–O, the film's atom first); contacts within 1.17 times their covalent radii and 0.7 Å of both atoms' shortest: Pd–O 9.4 per nm² at 2.16–2.23 Å, Pd–Bi 9.4 per nm² at 2.63–2.94 Å", "structure": {"cell_A": [[5.31, 0.0, 0.0], [0.0, 8.046, 0.0], [0.0, 0.0, 46.08]], "symbols": "Bi O O O O Si Bi O O Bi Si O O O O Bi Bi O O O O Si Bi O O Bi Si O O O O Bi Bi O O O O Si Bi O O Bi Si O O O O Bi Bi O O O O Si Bi O O Bi Si O O O O Bi Pd Pd Pd Pd Pd Pd Pd Pd Pd Pd Pd Pd Pd Pd Pd Pd Pd Pd Pd Pd Pd Pd Pd Pd Pd Pd Pd Pd Pd Pd Pd Pd Pd Pd Pd Pd", "substrate_atoms": 64, "positions_from_the_learned_potential_A": [[4.85, 4.35, 7.14], [3.32, 5.76, 7.63], [3.7, 2.76, 7.73], [0.66, 3.65, 8.74], [3.2, 0.24, 8.76], [3.05, 6.72, 8.9], [5.04, 1.54, 8.93], [1.51, 6.43, 9.47], [4.14, 6.16, 10.03], [2.44, 3.78, 10.25], [0.35, 6.21, 10.64], [0.7, 4.8, 11.32], [4.1, 2.15, 10.74], [1.43, 2.04, 10.93], [0.42, 7.44, 11.66], [2.65, 0.34, 11.81], [5.3, 2.79, 12.49], [3.05, 3.94, 12.56], [4.11, 1.1, 13.37], [1.45, 1.06, 13.47], [3.05, 6.56, 13.5], [2.94, 4.98, 13.79], [0.02, 7.51, 14.12], [1.52, 4.69, 14.59], [4.18, 4.6, 14.83], [2.68, 1.78, 15.29], [0.28, 4.31, 15.63], [0.39, 2.73, 15.91], [4.11, 0.18, 15.95], [1.45, 0.14, 16.04], [0.39, 5.34, 16.86], [2.68, 6.47, 16.99], [0.02, 0.96, 17.57], [3.05, 2.09, 17.7], [4.11, 7.29, 18.51], [1.45, 7.25, 18.61], [3.05, 4.7, 18.64], [2.94, 3.12, 18.93], [0.02, 5.65, 19.27], [1.52, 2.83, 19.73], [4.18, 2.74, 19.97], [2.68, 7.97, 20.43], [0.28, 2.45, 20.77], [0.39, 0.87, 21.06], [4.11, 6.37, 21.09], [1.45, 6.33, 21.19], [0.42, 3.47, 22.02], [2.61, 4.66, 22.27], [5.29, 7.2, 22.68], [3.08, 0.37, 22.68], [4.04, 5.55, 23.83], [1.42, 5.51, 23.89], [2.92, 2.82, 24.01], [2.88, 1.21, 24.01], [5.3, 3.96, 24.63], [1.44, 0.74, 24.68], [4.09, 0.65, 25.01], [2.64, 6.18, 25.82], [0.22, 0.62, 25.81], [0.43, 7.23, 26.49], [4.01, 4.53, 26.39], [1.37, 4.53, 26.42], [0.27, 1.95, 26.7], [2.66, 2.79, 26.78], [4.88, 0.37, 38.94], [3.55, 1.71, 36.92], [4.88, 0.38, 34.89], [3.56, 1.73, 32.86], [4.83, 0.33, 30.9], [3.65, 1.6, 28.93], [4.88, 5.74, 38.94], [3.55, 7.08, 36.92], [4.88, 5.74, 34.89], [3.51, 7.08, 32.88], [4.86, 5.74, 30.82], [3.04, 7.0, 28.66], [4.88, 3.06, 38.94], [3.55, 4.4, 36.92], [4.88, 3.06, 34.89], [3.59, 4.4, 32.86], [4.97, 3.09, 30.83], [4.13, 4.48, 28.61], [2.22, 0.37, 38.94], [0.9, 1.71, 36.92], [2.23, 0.38, 34.89], [0.91, 1.73, 32.87], [2.15, 0.37, 30.84], [0.97, 1.71, 28.82], [2.22, 5.74, 38.94], [0.9, 7.08, 36.92], [2.23, 5.74, 34.89], [0.86, 7.08, 32.89], [2.21, 5.75, 30.87], [0.35, 7.09, 28.64], [2.22, 3.06, 38.94], [0.9, 4.4, 36.92], [2.23, 3.06, 34.89], [0.93, 4.4, 32.87], [2.32, 3.09, 30.81], [1.43, 4.54, 28.67]], "relaxed_positions_A": [[4.85, 4.35, 7.14], [3.32, 5.76, 7.63], [3.7, 2.76, 7.73], [0.66, 3.65, 8.74], [3.2, 0.24, 8.76], [3.05, 6.72, 8.9], [5.04, 1.54, 8.93], [1.51, 6.43, 9.47], [4.14, 6.16, 10.03], [2.44, 3.78, 10.25], [0.35, 6.21, 10.64], [0.7, 4.8, 11.32], [4.1, 2.15, 10.74], [1.43, 2.04, 10.93], [0.42, 7.44, 11.66], [2.65, 0.34, 11.81], [5.3, 2.79, 12.49], [3.05, 3.94, 12.56], [4.11, 1.1, 13.37], [1.45, 1.06, 13.47], [3.05, 6.56, 13.5], [2.94, 4.98, 13.79], [0.02, 7.51, 14.12], [1.52, 4.69, 14.59], [4.18, 4.6, 14.83], [2.68, 1.78, 15.29], [0.28, 4.31, 15.63], [0.39, 2.73, 15.91], [4.11, 0.18, 15.95], [1.45, 0.14, 16.04], [0.39, 5.34, 16.86], [2.68, 6.47, 16.99], [0.02, 0.96, 17.57], [3.05, 2.09, 17.7], [4.11, 7.29, 18.51], [1.45, 7.25, 18.61], [3.05, 4.7, 18.64], [2.94, 3.12, 18.93], [0.02, 5.65, 19.27], [1.52, 2.83, 19.73], [4.18, 2.74, 19.97], [2.68, 7.97, 20.43], [0.28, 2.45, 20.77], [0.39, 0.87, 21.06], [4.11, 6.37, 21.09], [1.45, 6.33, 21.19], [0.4, 3.48, 22.02], [2.64, 4.67, 22.24], [5.31, 7.18, 22.68], [3.08, 0.31, 22.68], [4.08, 5.52, 23.78], [1.46, 5.48, 23.88], [2.97, 2.81, 23.92], [2.9, 1.2, 23.99], [5.33, 3.94, 24.56], [1.47, 0.75, 24.69], [4.12, 0.66, 24.99], [2.66, 6.16, 25.84], [0.24, 0.61, 25.79], [0.43, 7.22, 26.47], [4.02, 4.5, 26.37], [1.39, 4.5, 26.43], [0.3, 1.94, 26.71], [2.69, 2.77, 26.77], [4.86, 0.38, 38.98], [3.53, 1.72, 36.96], [4.86, 0.39, 34.94], [3.53, 1.73, 32.88], [4.83, 0.35, 30.9], [3.59, 1.64, 28.97], [4.86, 5.75, 38.98], [3.53, 7.09, 36.96], [4.86, 5.75, 34.94], [3.5, 7.09, 32.89], [4.86, 5.76, 30.82], [3.05, 7.05, 28.62], [4.86, 3.06, 38.98], [3.53, 4.4, 36.96], [4.86, 3.07, 34.94], [3.56, 4.41, 32.88], [4.93, 3.11, 30.83], [4.11, 4.51, 28.6], [2.2, 0.38, 38.98], [0.87, 1.72, 36.96], [2.21, 0.39, 34.94], [0.88, 1.74, 32.89], [2.14, 0.37, 30.85], [0.9, 1.72, 28.82], [2.2, 5.75, 38.98], [0.87, 7.09, 36.96], [2.21, 5.75, 34.94], [0.85, 7.09, 32.91], [2.21, 5.76, 30.86], [0.37, 7.09, 28.63], [2.2, 3.06, 38.98], [0.87, 4.4, 36.96], [2.21, 3.07, 34.94], [0.91, 4.41, 32.89], [2.27, 3.1, 30.83], [1.42, 4.56, 28.65]], "largest_force_eV_per_A": 0.071}, "notes_on_the_results": {"known_limit": "Against measurements of liquid metals on crystals with a gap, this method's works of separation did worse than predicting no change. They are those of ideal, clean faces, and can be many times the measured ones, above all on diamond, SiC and nitrides. Our DFT code often warns that a k-mesh, which is shifted off Γ, lacks the crystal's symmetry. For 107 bulk crystals with that warning, the HSE06 gaps were within 0.1 eV of VASP's. Its effect on the slabs is untested. "}, "run_times": ["structure search with the learned potential PET-MAD and D3 (100 atoms): 236 s on 16 vCPUs (AMD EPYC).", "r²SCAN+rVV10 potentials and edges of a bulk crystal in our DFT code (16 atoms): 6 s on 16 vCPUs (AMD EPYC).", "HSE06 band edges of a bulk crystal in our DFT code (16 atoms): 21 s on 16 vCPUs (AMD EPYC).", "r²SCAN+rVV10 relaxation of a slab in our DFT code, 3 runs (36 to 100 atoms): 39 to 360 s each on 16 vCPUs (Intel Xeon).", "r²SCAN+rVV10 single point of a slab in our DFT code, 3 runs (36 to 100 atoms): 46 to 377 s each on 16 vCPUs (Intel Xeon)."]}